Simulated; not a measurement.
{"material": "P6₃/mmc MoTe₂(0001) on R-3 In₆WO₁₂(0001)", "family": "junctions of semiconductors and insulators", "design": {"substrate": "In6WO12", "film": "MoTe2", "fit": 1}, "method": "One abrupt interface between two stoichiometric slabs in vacuum, at 0 K, with the film strained to the substrate. Indices are on the axes of each space group's standard setting. Each crystal was relaxed beforehand in r²SCAN+rVV10 in VASP. The learned potential PET-MAD ranked its faces and endings, and with D3 chose the arrangement, and but for magnetic metals and some other magnets set the film's thinning and inner displacements and each slab's far face, which DFT holds as they are. r²SCAN+rVV10 in our DFT code (PAW, 480 eV, dipole correction) relaxed up to 6 Å on each side of the interface, and the same atoms of each slab alone, for up to three pairs of endings. The values are those of the pair with the highest work of separation less the cost of its two cuts, which is the potential's less what the bare slabs gain in DFT. Band edges are those of the unstrained bulk crystals in HSE06, plus any spin–orbit shift from r²SCAN in VASP, lined up by the atoms' potentials in each slab's middle, and followed to the interface along any field there.", "check_against_measurements": {"summary": "The valence offsets were compared with published measurements on 103 pairs, whatever face was measured, and the conduction offsets on 40, many of them derived from measured gaps. They were 0.91 and 0.93 eV off (root mean square). Half of the valence offsets were within 0.38 eV, but 19 missed by over 1 eV, and the worst by 3.9 eV. Sorted afterwards, those with a face that is said to be made neutral by a partly filled plane, or with a warning of a field, did no better than predicting no change, and those with a gap of over 6 eV were about 1.2 eV off. The work and the dipole are unchecked. About a fifth of the library was added after this comparison: most of its magnets, ordered alloys and semimetals, every crystal of over 24 atoms, and those with Pr, Nd or a noble gas.", "properties": {"valence offset": {"bar": "missed, with a mean error in a change of 0.92 eV, against a bar of 0.35 and 1.76 for predicting no change", "least_change_taken_as_resolved": "0.95 eV"}, "conduction offset": {"bar": "missed, with a mean error in a change of 0.70 eV, against a bar of 0.35 and 1.42 for predicting no change", "least_change_taken_as_resolved": "0.95 eV"}}}, "warnings": ["Nothing tests whether the two crystals would react, or whether this interface could be grown. Other faces, endings or oxygen contents can give very different values."], "substrate": {"formula": "In6WO12", "space_group": "R-3", "lattice_lengths_A": [9.497, 9.497, 8.948], "face": "(0001)", "cells_in_the_ending": 1, "outer_planes_before_relaxing": "O₃, O₃ at 0.5 Å, In₃W at 0.9 Å, In₃ at 1.3 Å", "hse06_gap_eV": 3.72, "r2scan_rvv10_gap_without_spin_orbit_coupling_eV": 2.7, "spin_orbit_coupling_included": true, "bare_ionisation_energy_eV": 8.07, "bare_electron_affinity_eV": 4.35}, "film": {"formula": "MoTe2", "space_group": "P6_3/mmc", "lattice_lengths_A": [3.546, 3.546, 14.239], "face": "(0001)", "cells_in_the_ending": 1, "outer_planes_before_relaxing": "Te, Mo at 1.8 Å", "note": "The lattice lengths are the unstrained crystal's, and the bare levels the strained film's.", "hse06_gap_eV": 1.21, "r2scan_rvv10_gap_without_spin_orbit_coupling_eV": 0.9, "spin_orbit_coupling_included": true, "bare_ionisation_energy_eV": 5.18, "bare_electron_affinity_eV": 3.97}, "fit": "7 cells of MoTe₂(0001) on 1 of In₆WO₁₂(0001), with [5-4-10] along [11-20], in 78.1 Å² and 217 atoms; the film is strained by +1.2% and +1.2% in the plane and −0.9% along its normal", "values": {"valence_offset_eV": 2.38, "conduction_offset_eV": -0.14, "work_of_separation_J_per_m2": 0.45, "shortest_distance_across_A": 3.12, "interface_dipole_eV": -0.52, "alignment": "between types I and II, as the two conduction edges are nearly level"}, "standard_errors": {}, "definitions": {"valence_offset_eV": "The film's valence edge less the substrate's.", "conduction_offset_eV": "The film's conduction edge less the substrate's.", "work_of_separation_J_per_m2": "The energy to part the interface into two relaxed slabs, with the film still strained.", "shortest_distance_across_A": "The shortest distance between an atom of the substrate and one of the film.", "interface_dipole_eV": "How far joining raises the film's levels against the substrate's, from where a common vacuum level puts them."}, "search": ["the learned potential PET-MAD, with D3's dispersion, relaxed 32 placings, and has a work of separation of 0.51 J/m² for this one", "In₆WO₁₂ ends, before relaxing and in one cell of its face, in O₃, O₃ at 0.5 Å, In₃W at 0.9 Å, In₃ at 1.3 Å", "MoTe₂ ends, before relaxing and in one cell of its face, in Te, Mo at 1.8 Å"], "other_endings": [], "bonding": "shortest distance across 3.12 Å (Te–O, the film's atom first); contacts within 1.17 times their covalent radii and 0.7 Å of both atoms' shortest: none", "structure": {"cell_A": [[9.497, 0.0, 0.0], [-4.748, 8.224, 0.0], [0.0, 0.0, 60.48]], "symbols": "O O O O O O In In In W In In In O O O O O O O O O O O O In In In W In In In O O O O O O O O O O O O In In In W In In In O O O O O O O O O O O O In In In W In In In O O O O O O O O O O O O In In In W In In In O O O O O O O O O O O O In In In W In In In O O O O O O O O O O O O In In In W In In In O O O O O O Te Mo Te Te Mo Te Te Mo Te Te Mo Te Te Mo Te Te Mo Te Te Mo Te Te Mo Te Te Mo Te Te Mo Te Te Mo Te Te Mo Te Te Mo Te Te Mo Te Te Mo Te Te Mo Te Te Mo Te Te Mo Te Te Mo Te Te Mo Te Te Mo Te Te Mo Te Te Mo Te Te Mo Te Te Mo Te Te Mo Te Te Mo Te Te Mo Te", "substrate_atoms": 133, "positions_from_the_learned_potential_A": [[0.8, 1.42, 6.68], [-3.93, 6.83, 6.67], [3.12, 8.22, 6.67], [4.02, 0.94, 7.11], [3.56, 4.27, 7.11], [6.67, 3.01, 7.11], [5.52, 4.82, 7.58], [6.16, 1.03, 7.58], [2.56, 2.37, 7.59], [9.49, 0.0, 7.5], [-0.98, 3.37, 8.02], [-1.34, 7.39, 8.02], [2.32, 5.69, 8.02], [0.89, 7.21, 8.17], [1.05, 3.85, 8.17], [-1.94, 5.39, 8.17], [4.11, 6.69, 8.79], [8.49, 1.32, 8.79], [1.65, 0.22, 8.79], [5.49, 4.18, 9.66], [5.62, 1.39, 9.66], [3.14, 2.66, 9.66], [-0.86, 3.71, 10.19], [-1.11, 7.11, 10.19], [1.97, 5.63, 10.19], [0.88, 7.52, 10.5], [1.32, 3.7, 10.5], [-2.21, 5.23, 10.5], [4.75, 2.74, 10.75], [3.89, 6.21, 10.89], [8.17, 1.75, 10.89], [2.18, 0.27, 10.89], [0.85, 1.81, 11.27], [-3.61, 6.59, 11.27], [2.76, 8.05, 11.27], [4.09, 1.28, 11.77], [3.81, 4.05, 11.77], [6.35, 2.9, 11.77], [0.66, 6.95, 12.63], [0.94, 4.18, 12.63], [-1.6, 5.32, 12.63], [3.9, 6.42, 13.14], [8.36, 1.64, 13.14], [1.98, 0.16, 13.14], [0.86, 2.05, 13.49], [-3.4, 6.45, 13.49], [2.54, 7.94, 13.49], [0.0, 5.48, 13.69], [3.88, 0.69, 13.89], [3.4, 4.52, 13.89], [6.96, 3.02, 13.89], [5.6, 4.54, 14.24], [5.88, 1.1, 14.24], [2.76, 2.58, 14.24], [-0.66, 4.02, 14.75], [-0.94, 6.79, 14.75], [1.6, 5.64, 14.75], [0.66, 1.47, 15.61], [-3.81, 6.92, 15.61], [3.15, 8.06, 15.61], [3.9, 0.94, 16.12], [3.61, 4.38, 16.12], [6.73, 2.9, 16.12], [5.61, 4.8, 16.48], [6.1, 0.97, 16.48], [2.54, 2.46, 16.48], [0.0, 0.0, 16.67], [-0.86, 3.43, 16.87], [-1.35, 7.26, 16.87], [2.21, 5.76, 16.87], [0.85, 7.28, 17.22], [1.13, 3.85, 17.22], [-1.98, 5.32, 17.22], [4.09, 6.76, 17.73], [8.56, 1.3, 17.73], [1.6, 0.16, 17.73], [5.41, 4.21, 18.6], [5.69, 1.44, 18.6], [3.15, 2.58, 18.6], [-0.85, 3.68, 19.11], [-1.13, 7.12, 19.11], [1.98, 5.65, 19.11], [0.86, 7.54, 19.46], [1.35, 3.71, 19.46], [-2.21, 5.2, 19.46], [4.75, 2.74, 19.66], [3.88, 6.17, 19.85], [8.15, 1.78, 19.85], [2.21, 0.28, 19.85], [0.85, 1.8, 20.21], [-3.61, 6.59, 20.21], [2.76, 8.06, 20.21], [4.09, 1.28, 20.72], [3.81, 4.05, 20.72], [6.35, 2.9, 20.72], [0.7, 6.92, 21.59], [0.9, 4.16, 21.59], [-1.6, 5.37, 21.59], [3.9, 6.41, 22.09], [8.36, 1.64, 22.09], [1.99, 0.17, 22.09], [0.86, 2.02, 22.43], [-3.44, 6.47, 22.43], [2.57, 7.96, 22.43], [-0.0, 5.48, 22.6], [3.88, 0.71, 22.83], [3.42, 4.52, 22.83], [6.95, 3.0, 22.83], [5.6, 4.52, 23.18], [5.86, 1.12, 23.18], [2.78, 2.59, 23.18], [-0.77, 4.06, 23.7], [-0.85, 6.86, 23.71], [1.61, 5.53, 23.7], [0.64, 1.51, 24.54], [-3.77, 6.91, 24.54], [3.11, 8.02, 24.55], [3.88, 1.01, 25.21], [3.69, 4.36, 25.21], [6.68, 2.85, 25.21], [5.71, 4.84, 25.34], [6.09, 0.85, 25.34], [2.44, 2.52, 25.34], [4.75, 8.22, 25.74], [-0.79, 3.41, 25.75], [-1.39, 7.21, 25.76], [2.19, 5.83, 25.75], [0.76, 7.28, 26.27], [1.17, 3.93, 26.27], [-1.94, 5.24, 26.26], [3.97, 6.8, 26.65], [8.65, 1.38, 26.64], [1.62, 0.03, 26.65], [-3.42, 6.66, 53.81], [4.72, 8.22, 52.03], [-3.42, 6.66, 50.25], [4.72, 8.22, 46.86], [-3.41, 6.65, 45.08], [4.72, 8.22, 43.3], [-3.42, 6.66, 39.8], [9.47, 0.0, 38.02], [-3.41, 6.66, 36.24], [4.74, 8.22, 32.77], [-3.4, 6.64, 31.0], [4.74, 8.22, 29.27], [6.75, 3.14, 53.81], [5.4, 4.7, 52.03], [6.75, 3.13, 50.25], [5.4, 4.7, 46.86], [6.76, 3.13, 45.08], [5.4, 4.69, 43.3], [6.76, 3.14, 39.8], [5.4, 4.7, 38.02], [6.76, 3.14, 36.24], [5.42, 4.69, 32.77], [6.77, 3.13, 30.98], [5.42, 4.71, 29.19], [3.36, 4.31, 53.81], [2.01, 5.87, 52.03], [3.36, 4.31, 50.25], [2.01, 5.87, 46.86], [3.37, 4.3, 45.08], [2.01, 5.87, 43.3], [3.37, 4.31, 39.8], [2.01, 5.88, 38.02], [3.37, 4.31, 36.24], [2.03, 5.87, 32.77], [3.38, 4.3, 30.98], [2.02, 5.87, 29.22], [2.68, 7.84, 53.81], [6.08, 1.17, 52.03], [2.68, 7.83, 50.25], [6.08, 1.17, 46.86], [2.69, 7.83, 45.08], [6.08, 1.17, 43.3], [2.69, 7.84, 39.8], [6.08, 1.18, 38.02], [2.69, 7.84, 36.24], [6.09, 1.18, 32.77], [2.69, 7.83, 31.0], [6.1, 1.17, 29.19], [4.04, 0.79, 53.81], [2.69, 2.35, 52.03], [4.04, 0.78, 50.25], [2.69, 2.35, 46.86], [4.05, 0.78, 45.08], [2.69, 2.34, 43.3], [4.05, 0.79, 39.8], [2.69, 2.35, 38.02], [4.05, 0.79, 36.24], [2.71, 2.35, 32.77], [4.06, 0.79, 30.98], [2.7, 2.34, 29.19], [0.65, 1.96, 53.81], [-0.71, 3.52, 52.03], [0.65, 1.96, 50.25], [-0.7, 3.52, 46.86], [0.66, 1.95, 45.08], [-0.7, 3.52, 43.3], [0.65, 1.96, 39.8], [-0.7, 3.53, 38.02], [0.66, 1.96, 36.24], [-0.69, 3.52, 32.77], [0.68, 1.97, 31.0], [-0.69, 3.52, 29.22], [-0.03, 5.49, 53.81], [-1.38, 7.05, 52.03], [-0.03, 5.48, 50.25], [-1.38, 7.05, 46.86], [-0.02, 5.48, 45.08], [-1.38, 7.04, 43.3], [-0.02, 5.49, 39.8], [-1.38, 7.05, 38.02], [-0.02, 5.49, 36.24], [-1.36, 7.06, 32.77], [-0.01, 5.48, 31.0], [-1.36, 7.05, 29.22]], "relaxed_positions_A": [[0.8, 1.42, 6.68], [-3.93, 6.83, 6.67], [3.12, 8.22, 6.67], [4.02, 0.94, 7.11], [3.56, 4.27, 7.11], [6.67, 3.01, 7.11], [5.52, 4.82, 7.58], [6.16, 1.03, 7.58], [2.56, 2.37, 7.59], [9.49, 0.0, 7.5], [-0.98, 3.37, 8.02], [-1.34, 7.39, 8.02], [2.32, 5.69, 8.02], [0.89, 7.21, 8.17], [1.05, 3.85, 8.17], [-1.94, 5.39, 8.17], [4.11, 6.69, 8.79], [8.49, 1.32, 8.79], [1.65, 0.22, 8.79], [5.49, 4.18, 9.66], [5.62, 1.39, 9.66], [3.14, 2.66, 9.66], [-0.86, 3.71, 10.19], [-1.11, 7.11, 10.19], [1.97, 5.63, 10.19], [0.88, 7.52, 10.5], [1.32, 3.7, 10.5], [-2.21, 5.23, 10.5], [4.75, 2.74, 10.75], [3.89, 6.21, 10.89], [8.17, 1.75, 10.89], [2.18, 0.27, 10.89], [0.85, 1.81, 11.27], [-3.61, 6.59, 11.27], [2.76, 8.05, 11.27], [4.09, 1.28, 11.77], [3.81, 4.05, 11.77], [6.35, 2.9, 11.77], [0.66, 6.95, 12.63], [0.94, 4.18, 12.63], [-1.6, 5.32, 12.63], [3.9, 6.42, 13.14], [8.36, 1.64, 13.14], [1.98, 0.16, 13.14], [0.86, 2.05, 13.49], [-3.4, 6.45, 13.49], [2.54, 7.94, 13.49], [0.0, 5.48, 13.69], [3.88, 0.69, 13.89], [3.4, 4.52, 13.89], [6.96, 3.02, 13.89], [5.6, 4.54, 14.24], [5.88, 1.1, 14.24], [2.76, 2.58, 14.24], [-0.66, 4.02, 14.75], [-0.94, 6.79, 14.75], [1.6, 5.64, 14.75], [0.66, 1.47, 15.61], [-3.81, 6.92, 15.61], [3.15, 8.06, 15.61], [3.9, 0.94, 16.12], [3.61, 4.38, 16.12], [6.73, 2.9, 16.12], [5.61, 4.8, 16.48], [6.1, 0.97, 16.48], [2.54, 2.46, 16.48], [0.0, 0.0, 16.67], [-0.86, 3.43, 16.87], [-1.35, 7.26, 16.87], [2.21, 5.76, 16.87], [0.85, 7.28, 17.22], [1.13, 3.85, 17.22], [-1.98, 5.32, 17.22], [4.09, 6.76, 17.73], [8.56, 1.3, 17.73], [1.6, 0.16, 17.73], [5.41, 4.21, 18.6], [5.69, 1.44, 18.6], [3.15, 2.58, 18.6], [-0.85, 3.68, 19.11], [-1.13, 7.12, 19.11], [1.98, 5.65, 19.11], [0.86, 7.54, 19.46], [1.35, 3.71, 19.46], [-2.21, 5.2, 19.46], [4.75, 2.74, 19.66], [3.88, 6.17, 19.85], [8.15, 1.78, 19.85], [2.21, 0.28, 19.85], [0.85, 1.8, 20.21], [-3.61, 6.59, 20.21], [2.76, 8.06, 20.21], [4.09, 1.28, 20.72], [3.81, 4.05, 20.72], [6.35, 2.9, 20.72], [0.71, 6.92, 21.58], [0.89, 4.15, 21.58], [-1.6, 5.38, 21.58], [3.89, 6.41, 22.07], [8.35, 1.65, 22.07], [2.0, 0.17, 22.07], [0.86, 2.03, 22.43], [-3.43, 6.47, 22.43], [2.56, 7.96, 22.43], [-0.0, 5.48, 22.62], [3.87, 0.71, 22.85], [3.43, 4.52, 22.85], [6.95, 3.0, 22.85], [5.6, 4.52, 23.18], [5.86, 1.11, 23.18], [2.78, 2.59, 23.18], [-0.77, 4.06, 23.71], [-0.85, 6.85, 23.71], [1.61, 5.53, 23.71], [0.65, 1.51, 24.5], [-3.77, 6.91, 24.5], [3.12, 8.03, 24.5], [3.9, 1.01, 25.2], [3.68, 4.34, 25.2], [6.67, 2.87, 25.2], [5.68, 4.87, 25.36], [6.13, 0.87, 25.36], [2.43, 2.49, 25.36], [4.75, 8.22, 25.7], [-0.83, 3.44, 25.79], [-1.36, 7.22, 25.79], [2.18, 5.79, 25.79], [0.79, 7.28, 26.24], [1.16, 3.9, 26.24], [-1.95, 5.27, 26.24], [4.01, 6.77, 26.58], [8.61, 1.37, 26.58], [1.63, 0.09, 26.58], [-3.41, 6.65, 53.77], [4.73, 8.21, 51.99], [-3.41, 6.65, 50.21], [4.74, 8.21, 46.82], [-3.4, 6.64, 45.04], [4.74, 8.21, 43.26], [-3.4, 6.65, 39.76], [9.49, -0.01, 37.98], [-3.4, 6.65, 36.2], [4.74, 8.22, 32.72], [-3.39, 6.64, 30.95], [4.74, 8.22, 29.24], [6.77, 3.13, 53.77], [5.41, 4.69, 51.99], [6.77, 3.12, 50.21], [5.41, 4.69, 46.82], [6.77, 3.12, 45.04], [5.42, 4.69, 43.26], [6.77, 3.13, 39.76], [5.42, 4.69, 37.98], [6.77, 3.13, 36.2], [5.42, 4.69, 32.72], [6.76, 3.13, 30.93], [5.42, 4.7, 29.14], [3.38, 4.3, 53.77], [2.02, 5.86, 51.99], [3.37, 4.3, 50.21], [2.02, 5.86, 46.82], [3.38, 4.3, 45.04], [2.02, 5.86, 43.26], [3.38, 4.3, 39.76], [2.02, 5.87, 37.98], [3.38, 4.3, 36.2], [2.03, 5.86, 32.72], [3.39, 4.3, 30.93], [2.03, 5.87, 29.18], [2.7, 7.83, 53.77], [6.09, 1.17, 51.99], [2.7, 7.82, 50.21], [6.09, 1.16, 46.82], [2.7, 7.82, 45.04], [6.09, 1.16, 43.26], [2.7, 7.83, 39.76], [6.09, 1.17, 37.98], [2.7, 7.83, 36.2], [6.09, 1.18, 32.72], [2.69, 7.83, 30.95], [6.1, 1.17, 29.14], [4.05, 0.78, 53.77], [2.7, 2.34, 51.99], [4.05, 0.78, 50.21], [2.7, 2.34, 46.82], [4.06, 0.77, 45.04], [2.7, 2.34, 43.26], [4.06, 0.78, 39.76], [2.7, 2.34, 37.98], [4.06, 0.78, 36.2], [2.72, 2.35, 32.72], [4.06, 0.79, 30.93], [2.71, 2.35, 29.14], [0.66, 1.95, 53.77], [-0.69, 3.52, 51.99], [0.66, 1.95, 50.21], [-0.69, 3.51, 46.82], [0.67, 1.95, 45.04], [-0.69, 3.51, 43.26], [0.67, 1.95, 39.76], [-0.69, 3.52, 37.98], [0.67, 1.95, 36.2], [-0.7, 3.53, 32.72], [0.68, 1.97, 30.95], [-0.69, 3.52, 29.18], [-0.02, 5.48, 53.77], [-1.37, 7.04, 51.99], [-0.02, 5.47, 50.21], [-1.37, 7.04, 46.82], [-0.01, 5.47, 45.04], [-1.37, 7.04, 43.26], [-0.01, 5.48, 39.76], [-1.37, 7.04, 37.98], [-0.01, 5.48, 36.2], [-1.36, 7.06, 32.72], [-0.01, 5.48, 30.94], [-1.36, 7.05, 29.18]], "largest_force_eV_per_A": 0.041}, "run_times": ["structure search with the learned potential PET-MAD and D3 (217 atoms): 599 s on 16 vCPUs (AMD EPYC).", "r²SCAN+rVV10 potentials and edges of a bulk crystal in our DFT code, 2 runs (6 to 19 atoms): 4 to 9 s each on 16 vCPUs (AMD EPYC, Intel Xeon).", "HSE06 band edges of a bulk crystal in our DFT code (19 atoms): 12 s on 60 vCPUs (AMD EPYC).", "HSE06 band edges of a bulk crystal in our DFT code (6 atoms): 31 s on 16 vCPUs (Intel Xeon).", "r²SCAN+rVV10 relaxation of a slab in our DFT code, 3 runs (84 to 217 atoms): 30 to 1,503 s each on 16 vCPUs (AMD EPYC).", "r²SCAN+rVV10 single point of a slab in our DFT code (217 atoms): 677 s on 60 vCPUs (AMD EPYC).", "r²SCAN+rVV10 single point of a slab in our DFT code, 2 runs (84 to 133 atoms): 122 to 171 s each on 16 vCPUs (AMD EPYC, Intel Xeon)."]}